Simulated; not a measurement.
{"series": "On bare bixbyite In₂O₃(111), a reagent converts the oxide: one In atom leaves with CH₃ ligands, and the rest of the reagent stays", "what_changes": "the reagent", "about": "These values are gathered from the members' own records, and the series may have further members that aren't given here. A pair of members is compared in the methods that have both. The methods disagree on it if two put it in opposite orders, each by more than any stated margin, and it's otherwise too close to tell if one is within that margin. Signs are counted likewise. A percentage is null where the mean size is within the margin. Agreement between methods doesn't show that they're right.", "quantities": [{"quantity": "the energy of the conversion, in eV", "methods_and_checks": ["A model of a step in thermal atomic layer etching. Materials and reagents are varied systematically, so this pair needn't be a known or workable etch. Each value is the energy of its equation's right side less the left, so a large positive one is a very unfavourable step. What isn't in square brackets is a gas. Each gas is the one written molecule, though some would condense or form dimers, as those of Al and Ga do strongly. A conversion counts from the free reagent and the bare surface, so it includes the binding of all that stays. The merely adsorbed reagent may lie far lower, so a negative value doesn't show that the oxide is etched. Plane-wave PAW DFT, with no zero-point terms. Learned potentials proposed the structures, r²SCAN+rVV10 converged them, and any other method is a single point on those. RPBE has no dispersion term, so can put a state that dispersion binds, as it does a large adsorbed molecule, far too high. This sort of step hasn't been checked against measurements on surfaces. With two or more ligands on the atom, one search alone can miss a far lower form. "], "members": [{"member": "Al(CH₃)₃", "note": "[surface] + Al(CH₃)₃ → [converted surface] + In(CH₃)₃.", "r²SCAN+rVV10": -1.47, "HSE06-D3(BJ)": -1.54, "rev-vdW-DF2": -1.7, "RPBE": -1.77, "ωB97M-V": -1.61}, {"member": "B(CH₃)₃", "note": "[surface] + B(CH₃)₃ → [converted surface] + In(CH₃)₃.", "r²SCAN+rVV10": 1.91, "HSE06-D3(BJ)": 1.74, "rev-vdW-DF2": 1.56, "RPBE": 1.29}, {"member": "Ga(CH₃)₃", "note": "[surface] + Ga(CH₃)₃ → [converted surface] + In(CH₃)₃.", "r²SCAN+rVV10": 0.69, "HSE06-D3(BJ)": 0.63, "rev-vdW-DF2": 0.49, "RPBE": 0.4, "ωB97M-V": 0.61}, {"member": "Zn(CH₃)₂", "note": "[surface] + 2 Zn(CH₃)₂ → [converted surface, 1 CH₃] + In(CH₃)₃. By a learned potential, the surface with 2 Zn in place of its In atom, and 1 CH₃ adsorbed is metastable by about 0.9 eV.", "r²SCAN+rVV10": -0.44, "HSE06-D3(BJ)": -0.51, "rev-vdW-DF2": -0.25, "RPBE": 0.18, "ωB97M-V": -0.42}], "agreement": {"margin": 0.03, "all methods but RPBE": {"on_each_member's_sign": {"agree": 4, "disagree": 0}, "on_each_pair's_order": {"agree": 6, "disagree": 0}}, "all methods": {"on_each_member's_sign": {"agree": 3, "disagree": 1}, "on_each_pair's_order": {"agree": 6, "disagree": 0}}, "HSE06-D3(BJ) against r²SCAN+rVV10": {"on_each_member's_sign": {"agree": 4, "disagree": 0}, "on_each_pair's_order": {"agree": 6, "disagree": 0}, "mean_difference": -0.0925, "mean_absolute_difference_as_percent_of_the_mean_size": 8.2, "mean_absolute_difference_in_changes_between_members_as_percent_of_their_mean_size": 2.9}, "rev-vdW-DF2 against r²SCAN+rVV10": {"on_each_member's_sign": {"agree": 4, "disagree": 0}, "on_each_pair's_order": {"agree": 6, "disagree": 0}, "mean_difference": -0.147, "mean_absolute_difference_as_percent_of_the_mean_size": 21.5, "mean_absolute_difference_in_changes_between_members_as_percent_of_their_mean_size": 14.6}, "ωB97M-V against r²SCAN+rVV10": {"on_each_member's_sign": {"agree": 3, "disagree": 0}, "on_each_pair's_order": {"agree": 3, "disagree": 0}, "mean_difference": -0.0667, "mean_absolute_difference_as_percent_of_the_mean_size": 9.2, "mean_absolute_difference_in_changes_between_members_as_percent_of_their_mean_size": 7.4}, "RPBE against r²SCAN+rVV10": {"on_each_member's_sign": {"agree": 3, "disagree": 1}, "on_each_pair's_order": {"agree": 6, "disagree": 0}, "mean_difference": -0.147, "mean_absolute_difference_as_percent_of_the_mean_size": 40.6, "mean_absolute_difference_in_changes_between_members_as_percent_of_their_mean_size": 33.1}}}]}